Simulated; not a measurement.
{"material": "P6₃mc GaN(10-10) on C2/c GdNbO₄(110)", "family": "junctions of semiconductors and insulators", "design": {"substrate": "GdNbO4", "film": "GaN", "fit": 1}, "method": "One abrupt interface between two stoichiometric slabs in vacuum, at 0 K, with the film strained to the substrate. Indices are on the axes of each space group's standard setting. Each crystal was relaxed beforehand in r²SCAN+rVV10 in VASP. The learned potential PET-MAD ranked its faces and endings, and with D3 chose the arrangement, and but for magnetic metals and some other magnets set the film's thinning and inner displacements and each slab's far face, which DFT holds as they are. r²SCAN+rVV10 in our DFT code (PAW, 480 eV, dipole correction) relaxed up to 6 Å on each side of the interface, and the same atoms of each slab alone, for up to three pairs of endings. The values are those of the pair with the highest work of separation less the cost of its two cuts, which is the potential's less what the bare slabs gain in DFT. Band edges are those of the unstrained bulk crystals in HSE06, plus any spin–orbit shift from r²SCAN in VASP, lined up by the atoms' potentials in each slab's middle, and followed to the interface along any field there.", "check_against_measurements": {"summary": "The valence offsets were compared with published measurements on 103 pairs, whatever face was measured, and the conduction offsets on 40, many of them derived from measured gaps. They were 0.91 and 0.93 eV off (root mean square). Half of the valence offsets were within 0.38 eV, but 19 missed by over 1 eV, and the worst by 3.9 eV. Sorted afterwards, those with a face that is said to be made neutral by a partly filled plane, or with a warning of a field, did no better than predicting no change, and those with a gap of over 6 eV were about 1.2 eV off. The work and the dipole are unchecked. About a fifth of the library was added after this comparison: most of its magnets, ordered alloys and semimetals, every crystal of over 24 atoms, and those with Pr, Nd or a noble gas.", "properties": {"valence offset": {"bar": "missed, with a mean error in a change of 0.92 eV, against a bar of 0.35 and 1.76 for predicting no change", "least_change_taken_as_resolved": "0.95 eV"}, "conduction offset": {"bar": "missed, with a mean error in a change of 0.70 eV, against a bar of 0.35 and 1.42 for predicting no change", "least_change_taken_as_resolved": "0.95 eV"}}}, "known_limit": "Where our DFT code holds a lanthanide's 4f shell in the core, it uses pslibrary's PAW files with an added f projector. That projector was set by agreement with VASP, so a repeat in VASP isn't wholly independent.", "warnings": ["The 4f electrons of Gd are held in the core, as for a trivalent atom, by pslibrary's PAW files with an added f projector that was set by agreement with VASP.", "Nothing tests how far the two crystals would react in time, or whether this interface could be grown. Other faces, endings or oxygen contents can give very different values."], "substrate": {"formula": "GdNbO4", "space_group": "C2/c", "lattice_lengths_A": [7.089, 11.015, 5.095], "face": "(110)", "cells_in_the_ending": 1, "outer_planes_before_relaxing": "GdO, O at 0.5 Å, O at 0.8 Å, NbO at 1.4 Å", "on_the_relaxed_bare_face": "each element's outermost atom lies at a depth of 0.0 Å for O, 0.4 Å for Gd and 1.3 Å for Nb", "hse06_gap_eV": 5.19, "r2scan_rvv10_gap_without_spin_orbit_coupling_eV": 4.12, "spin_orbit_coupling_included": true, "bare_ionisation_energy_eV": 6.18, "bare_electron_affinity_eV": 1.0}, "film": {"formula": "GaN", "space_group": "P6_3mc", "lattice_lengths_A": [3.182, 3.182, 5.183], "face": "(10-10)", "cells_in_the_ending": 1, "outer_planes_before_relaxing": "GaN, GaN at 0.9 Å, GaN at 2.8 Å", "on_the_relaxed_bare_face": "each element's outermost atom lies at a depth of 0.0 Å for N and 0.3 Å for Ga", "note": "The lattice lengths are the unstrained crystal's, and the bare levels the strained film's.", "hse06_gap_eV": 3.2, "r2scan_rvv10_gap_without_spin_orbit_coupling_eV": 2.32, "spin_orbit_coupling_included": true, "bare_ionisation_energy_eV": 6.59, "bare_electron_affinity_eV": 3.39}, "fit": "4 cells of GaN(10-10) on 2 of GdNbO₄(110), with [0001] along [001], in 62.3 Å² and 208 atoms; the film is strained by −0.9% and −4.7% in the plane and +1.9% along its normal", "values": {"valence_offset_eV": 1.53, "conduction_offset_eV": -0.46, "work_of_separation_J_per_m2": 1.53, "shortest_distance_across_A": 1.88, "interface_dipole_eV": 1.94, "alignment": "straddling (type I), with the lower conduction edge in GaN and the higher valence edge in GaN"}, "standard_errors": {}, "definitions": {"valence_offset_eV": "The film's valence edge less the substrate's.", "conduction_offset_eV": "The film's conduction edge less the substrate's.", "work_of_separation_J_per_m2": "The energy to part the interface into two relaxed slabs, with the film still strained.", "shortest_distance_across_A": "The shortest distance between an atom of the substrate and one of the film.", "interface_dipole_eV": "How far joining raises the film's levels against the substrate's, from where a common vacuum level puts them."}, "search": ["the learned potential PET-MAD, with D3's dispersion, relaxed 32 placings, and has a work of separation of 1.55 J/m² for this one", "GdNbO₄ ends, before relaxing and in one cell of its face, in GdO, O at 0.5 Å, O at 0.8 Å, NbO at 1.4 Å", "GaN ends, before relaxing and in one cell of its face, in GaN, GaN at 0.9 Å, GaN at 2.8 Å", "the potential has no spin, and was given Y in place of Gd"], "other_endings": [], "bonding": "shortest distance across 1.88 Å (Ga–O, the film's atom first); contacts within 1.17 times their covalent radii and 0.7 Å of both atoms' shortest: Ga–O 6.4 per nm² at 1.88–2.06 Å, N–Gd 8.0 per nm² at 2.40–2.82 Å, Ga–Gd 3.2 per nm² at 2.94–2.98 Å", "structure": {"cell_A": [[5.095, 0.0, 0.0], [0.398, 12.228, 0.0], [0.0, 0.0, 51.2]], "symbols": "Gd O O O Nb O O Nb O O O Gd Gd O O O Nb O O Nb O O O Gd Gd O O O Nb O O Nb O O O Gd Gd O O O Nb O O Nb O O O Gd Gd O O O Nb O O Nb O O O Gd Gd O O O Nb O O Nb O O O Gd Gd O O O Nb O O Nb O O O Gd Gd O O O Nb O O Nb O O O Gd Ga N Ga N Ga N Ga N Ga N Ga N Ga N Ga N Ga N Ga N Ga N Ga N Ga N Ga N Ga N Ga N Ga N Ga N Ga N Ga N Ga N Ga N Ga N Ga N Ga N Ga N Ga N Ga N Ga N Ga N Ga N Ga N Ga N Ga N Ga N Ga N Ga N Ga N Ga N Ga N Ga N Ga N Ga N Ga N Ga N Ga N Ga N Ga N Ga N Ga N Ga N Ga N Ga N Ga N Ga N Ga N", "substrate_atoms": 96, "positions_from_the_learned_potential_A": [[0.2, 4.34, 7.33], [4.39, 12.2, 6.87], [1.02, 2.26, 7.45], [3.65, 2.84, 7.78], [4.96, 0.91, 8.12], [3.96, 5.7, 8.44], [1.31, 4.39, 9.12], [2.51, 2.93, 9.29], [3.85, 1.06, 9.7], [1.35, 1.69, 10.16], [3.7, 3.66, 10.52], [5.0, 5.66, 10.56], [4.83, 2.08, 11.76], [1.04, 4.05, 11.8], [3.42, 6.01, 12.2], [3.22, 0.53, 12.5], [2.27, 4.71, 13.01], [3.46, 3.31, 13.27], [0.88, 2.1, 13.77], [2.07, 0.71, 14.03], [1.12, 4.88, 14.54], [3.66, 5.52, 14.84], [3.26, 1.37, 15.28], [4.62, 3.33, 15.29], [2.07, 5.89, 16.53], [0.68, 1.74, 16.54], [3.02, 3.71, 16.98], [0.47, 4.34, 17.29], [1.87, 2.4, 17.79], [3.06, 1.01, 18.05], [3.22, 5.91, 18.55], [4.42, 4.52, 18.81], [0.72, 2.58, 19.32], [3.27, 3.21, 19.63], [0.56, 5.17, 20.02], [4.23, 1.06, 20.05], [1.62, 3.58, 21.27], [2.91, 5.61, 21.52], [2.58, 1.36, 21.72], [4.91, 2.35, 21.99], [2.09, 12.03, 22.28], [0.24, 4.88, 22.72], [2.41, 3.37, 23.38], [3.89, 2.23, 23.56], [0.66, 0.46, 23.64], [3.38, 0.76, 24.73], [4.45, 3.34, 24.95], [1.28, 4.91, 24.65], [2.94, 10.46, 7.33], [1.64, 6.08, 6.87], [3.77, 8.37, 7.45], [1.3, 8.95, 7.78], [2.61, 7.02, 8.12], [1.61, 11.81, 8.44], [4.06, 10.5, 9.12], [5.26, 9.05, 9.29], [1.5, 7.17, 9.7], [4.1, 7.81, 10.16], [1.35, 9.78, 10.52], [2.65, 11.78, 10.56], [2.48, 8.2, 11.76], [3.78, 10.17, 11.8], [1.07, 12.13, 12.2], [0.87, 6.65, 12.5], [5.01, 10.82, 13.01], [1.11, 9.43, 13.27], [3.62, 8.21, 13.77], [4.82, 6.82, 14.03], [3.86, 11.0, 14.54], [1.32, 11.63, 14.84], [0.91, 7.49, 15.28], [2.27, 9.45, 15.29], [4.82, 12.0, 16.53], [3.42, 7.85, 16.54], [0.67, 9.82, 16.98], [3.22, 10.45, 17.29], [4.62, 8.52, 17.79], [0.72, 7.12, 18.05], [0.88, 12.02, 18.55], [2.07, 10.63, 18.81], [3.47, 8.69, 19.32], [0.92, 9.33, 19.63], [3.21, 11.28, 20.16], [1.87, 7.12, 20.06], [4.52, 9.69, 21.26], [0.68, 11.64, 21.12], [5.22, 7.49, 21.46], [2.9, 8.17, 22.24], [4.24, 6.35, 22.6], [3.53, 10.97, 22.85], [0.99, 9.92, 23.16], [2.04, 8.53, 23.85], [3.38, 6.26, 24.47], [0.82, 7.16, 24.01], [3.6, 9.2, 24.81], [5.05, 11.11, 24.7], [0.44, 1.81, 44.02], [3.76, 1.8, 44.33], [3.12, 0.29, 43.42], [1.2, 0.26, 43.32], [0.54, 0.28, 41.44], [3.72, 0.27, 41.51], [3.47, 10.98, 40.54], [1.54, 10.97, 40.51], [0.61, 1.81, 38.68], [3.78, 1.8, 38.7], [3.11, 0.28, 37.72], [1.18, 0.27, 37.7], [0.56, 0.28, 35.87], [3.73, 0.27, 35.89], [3.46, 10.98, 34.91], [1.53, 10.97, 34.89], [0.61, 1.81, 33.06], [3.78, 1.8, 33.08], [3.11, 0.28, 32.1], [1.18, 0.27, 32.08], [0.56, 0.3, 30.24], [3.73, 0.26, 30.27], [3.44, 10.99, 29.28], [1.51, 10.95, 29.3], [0.63, 1.83, 27.34], [3.8, 1.78, 27.52], [2.86, 0.41, 26.56], [1.02, 0.2, 26.47], [0.54, 4.87, 44.02], [3.86, 4.86, 44.33], [3.22, 3.34, 43.42], [1.3, 3.32, 43.32], [0.64, 3.34, 41.44], [3.82, 3.33, 41.51], [3.17, 1.81, 40.54], [1.24, 1.8, 40.51], [0.71, 4.87, 38.68], [3.88, 4.86, 38.7], [3.21, 3.34, 37.72], [1.28, 3.33, 37.7], [0.66, 3.34, 35.87], [3.83, 3.33, 35.89], [3.16, 1.81, 34.91], [1.23, 1.8, 34.89], [0.71, 4.87, 33.06], [3.88, 4.86, 33.08], [3.21, 3.34, 32.1], [1.28, 3.33, 32.08], [0.68, 3.31, 30.27], [3.85, 3.33, 30.28], [3.15, 1.82, 29.32], [1.23, 1.79, 29.25], [0.83, 4.85, 27.59], [4.0, 4.9, 27.49], [3.34, 3.36, 26.62], [1.46, 3.39, 26.53], [0.64, 7.93, 44.02], [3.96, 7.91, 44.33], [3.32, 6.4, 43.42], [1.4, 6.38, 43.32], [0.74, 6.4, 41.44], [3.92, 6.38, 41.51], [3.27, 4.87, 40.54], [1.34, 4.85, 40.51], [0.81, 7.93, 38.68], [3.98, 7.91, 38.7], [3.31, 6.4, 37.72], [1.38, 6.38, 37.7], [0.76, 6.4, 35.87], [3.93, 6.38, 35.89], [3.26, 4.87, 34.91], [1.33, 4.86, 34.89], [0.81, 7.93, 33.06], [3.98, 7.91, 33.08], [3.31, 6.4, 32.1], [1.38, 6.38, 32.08], [0.77, 6.42, 30.26], [3.94, 6.4, 30.29], [3.3, 4.88, 29.32], [1.38, 4.85, 29.39], [0.76, 7.9, 27.34], [3.94, 7.9, 27.46], [3.31, 6.4, 26.49], [1.42, 6.3, 26.56], [0.73, 10.98, 44.02], [4.06, 10.97, 44.33], [3.42, 9.46, 43.42], [1.5, 9.43, 43.32], [0.84, 9.45, 41.44], [4.02, 9.44, 41.51], [3.37, 7.93, 40.54], [1.44, 7.91, 40.51], [0.91, 10.98, 38.68], [4.08, 10.97, 38.7], [3.41, 9.45, 37.72], [1.48, 9.44, 37.7], [0.86, 9.46, 35.87], [4.03, 9.44, 35.89], [3.36, 7.93, 34.91], [1.43, 7.91, 34.89], [0.91, 10.98, 33.06], [4.08, 10.97, 33.08], [3.41, 9.45, 32.1], [1.48, 9.44, 32.08], [0.85, 9.43, 30.26], [4.01, 9.44, 30.25], [3.33, 7.91, 29.3], [1.4, 7.92, 29.24], [0.86, 10.96, 27.51], [4.0, 11.01, 27.35], [3.19, 9.43, 26.63], [1.3, 9.45, 26.35]], "relaxed_positions_A": [[0.2, 4.34, 7.33], [4.39, 12.2, 6.87], [1.02, 2.26, 7.45], [3.65, 2.84, 7.78], [4.96, 0.91, 8.12], [3.96, 5.7, 8.44], [1.31, 4.39, 9.12], [2.51, 2.93, 9.29], [3.85, 1.06, 9.7], [1.35, 1.69, 10.16], [3.7, 3.66, 10.52], [5.0, 5.66, 10.56], [4.83, 2.08, 11.76], [1.04, 4.05, 11.8], [3.42, 6.01, 12.2], [3.22, 0.53, 12.5], [2.27, 4.71, 13.01], [3.46, 3.31, 13.27], [0.88, 2.1, 13.77], [2.07, 0.71, 14.03], [1.12, 4.88, 14.54], [3.66, 5.52, 14.84], [3.26, 1.37, 15.28], [4.62, 3.33, 15.29], [2.07, 5.89, 16.53], [0.68, 1.74, 16.54], [3.02, 3.71, 16.98], [0.47, 4.34, 17.29], [1.87, 2.4, 17.79], [3.06, 1.01, 18.05], [3.22, 5.91, 18.55], [4.42, 4.52, 18.81], [0.72, 2.58, 19.32], [3.27, 3.21, 19.63], [0.53, 5.17, 20.03], [4.21, 1.06, 20.09], [1.62, 3.58, 21.32], [2.89, 5.6, 21.57], [2.55, 1.35, 21.74], [4.88, 2.35, 22.02], [2.06, 12.04, 22.35], [0.21, 4.88, 22.76], [2.41, 3.34, 23.44], [3.91, 2.23, 23.63], [0.63, 0.5, 23.7], [3.34, 0.78, 24.79], [4.44, 3.35, 25.02], [1.27, 4.9, 24.72], [2.94, 10.46, 7.33], [1.64, 6.08, 6.87], [3.77, 8.37, 7.45], [1.3, 8.95, 7.78], [2.61, 7.02, 8.12], [1.61, 11.81, 8.44], [4.06, 10.5, 9.12], [5.26, 9.05, 9.29], [1.5, 7.17, 9.7], [4.1, 7.81, 10.16], [1.35, 9.78, 10.52], [2.65, 11.78, 10.56], [2.48, 8.2, 11.76], [3.78, 10.17, 11.8], [1.07, 12.13, 12.2], [0.87, 6.65, 12.5], [5.01, 10.82, 13.01], [1.11, 9.43, 13.27], [3.62, 8.21, 13.77], [4.82, 6.82, 14.03], [3.86, 11.0, 14.54], [1.32, 11.63, 14.84], [0.91, 7.49, 15.28], [2.27, 9.45, 15.29], [4.82, 12.0, 16.53], [3.42, 7.85, 16.54], [0.67, 9.82, 16.98], [3.22, 10.45, 17.29], [4.62, 8.52, 17.79], [0.72, 7.12, 18.05], [0.88, 12.02, 18.55], [2.07, 10.63, 18.81], [3.47, 8.69, 19.32], [0.92, 9.33, 19.63], [3.2, 11.28, 20.16], [1.87, 7.13, 20.11], [4.51, 9.68, 21.31], [0.69, 11.62, 21.15], [5.2, 7.48, 21.51], [2.87, 8.17, 22.28], [4.22, 6.35, 22.66], [3.5, 10.98, 22.91], [1.0, 9.94, 23.22], [2.03, 8.53, 23.91], [3.38, 6.28, 24.51], [0.81, 7.18, 24.06], [3.59, 9.19, 24.89], [5.04, 11.11, 24.8], [0.43, 1.82, 44.1], [3.75, 1.81, 44.41], [3.11, 0.29, 43.5], [1.2, 0.27, 43.4], [0.54, 0.29, 41.52], [3.72, 0.28, 41.6], [3.47, 10.99, 40.62], [1.54, 10.97, 40.59], [0.61, 1.82, 38.77], [3.78, 1.81, 38.78], [3.1, 0.29, 37.8], [1.18, 0.28, 37.79], [0.56, 0.29, 35.96], [3.73, 0.28, 35.97], [3.45, 10.99, 34.99], [1.53, 10.98, 34.98], [0.61, 1.82, 33.15], [3.78, 1.81, 33.16], [3.1, 0.29, 32.18], [1.18, 0.28, 32.17], [0.55, 0.31, 30.33], [3.72, 0.27, 30.34], [3.43, 11.0, 29.35], [1.51, 10.96, 29.38], [0.62, 1.84, 27.42], [3.79, 1.8, 27.59], [2.85, 0.43, 26.64], [1.01, 0.21, 26.55], [0.53, 4.88, 44.1], [3.85, 4.86, 44.41], [3.21, 3.35, 43.5], [1.3, 3.33, 43.4], [0.64, 3.35, 41.52], [3.82, 3.33, 41.6], [3.17, 1.82, 40.62], [1.24, 1.8, 40.59], [0.71, 4.88, 38.77], [3.87, 4.86, 38.78], [3.2, 3.35, 37.8], [1.28, 3.34, 37.79], [0.66, 3.35, 35.96], [3.83, 3.33, 35.97], [3.15, 1.82, 34.99], [1.23, 1.81, 34.98], [0.71, 4.88, 33.15], [3.87, 4.86, 33.16], [3.2, 3.35, 32.18], [1.28, 3.34, 32.17], [0.67, 3.32, 30.35], [3.85, 3.33, 30.36], [3.14, 1.83, 29.4], [1.23, 1.8, 29.33], [0.82, 4.86, 27.66], [3.99, 4.91, 27.57], [3.33, 3.37, 26.69], [1.45, 3.4, 26.61], [0.63, 7.94, 44.1], [3.95, 7.92, 44.41], [3.31, 6.41, 43.5], [1.4, 6.38, 43.4], [0.74, 6.4, 41.52], [3.92, 6.39, 41.6], [3.27, 4.88, 40.62], [1.34, 4.86, 40.59], [0.81, 7.93, 38.77], [3.97, 7.92, 38.78], [3.3, 6.4, 37.8], [1.38, 6.39, 37.79], [0.76, 6.41, 35.96], [3.92, 6.39, 35.97], [3.25, 4.88, 34.99], [1.33, 4.86, 34.98], [0.81, 7.93, 33.15], [3.97, 7.92, 33.16], [3.3, 6.4, 32.18], [1.38, 6.39, 32.17], [0.76, 6.43, 30.34], [3.94, 6.41, 30.36], [3.29, 4.89, 29.4], [1.38, 4.86, 29.47], [0.76, 7.91, 27.42], [3.93, 7.91, 27.54], [3.3, 6.41, 26.57], [1.41, 6.32, 26.63], [0.73, 10.99, 44.1], [4.05, 10.98, 44.41], [3.41, 9.46, 43.5], [1.5, 9.44, 43.4], [0.84, 9.46, 41.52], [4.02, 9.45, 41.6], [3.37, 7.93, 40.62], [1.44, 7.92, 40.59], [0.91, 10.99, 38.77], [4.07, 10.98, 38.78], [3.4, 9.46, 37.8], [1.48, 9.45, 37.79], [0.86, 9.46, 35.96], [4.02, 9.45, 35.97], [3.35, 7.93, 34.99], [1.43, 7.92, 34.98], [0.91, 10.99, 33.15], [4.07, 10.98, 33.16], [3.4, 9.46, 32.18], [1.48, 9.45, 32.17], [0.84, 9.44, 30.34], [4.01, 9.45, 30.33], [3.32, 7.92, 29.38], [1.4, 7.93, 29.31], [0.86, 10.97, 27.59], [3.99, 11.02, 27.41], [3.18, 9.43, 26.7], [1.3, 9.47, 26.41]], "largest_force_eV_per_A": 0.079}, "run_times": ["structure search with the learned potential PET-MAD and D3 (208 atoms): 557 s on 16 vCPUs (AMD EPYC).", "r²SCAN+rVV10 potentials and edges of a bulk crystal in our DFT code (12 atoms): 18 s on 16 vCPUs (AMD EPYC).", "HSE06 band edges of a bulk crystal in our DFT code (12 atoms): 48 s on 16 vCPUs (AMD EPYC).", "r²SCAN+rVV10 potentials and edges of a bulk crystal in our DFT code (4 atoms): 6 s on 16 vCPUs (Intel Xeon).", "HSE06 band edges of a bulk crystal in our DFT code (4 atoms): 9 s on 16 vCPUs (Intel Xeon).", "r²SCAN+rVV10 relaxation of a slab in our DFT code, 3 runs (96 to 208 atoms): 654 to 4,785 s each on 16 vCPUs (AMD EPYC, Intel Xeon).", "r²SCAN+rVV10 single point of a slab in our DFT code, 2 runs (96 to 208 atoms): 117 to 664 s each on 16 vCPUs (AMD EPYC).", "r²SCAN+rVV10 relaxation of a slab in our DFT code (112 atoms): 132 s on 16 vCPUs (Intel Xeon).", "r²SCAN+rVV10 single point of a slab in our DFT code (112 atoms): 36 s on 16 vCPUs (AMD EPYC)."]}